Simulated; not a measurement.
{"material": "F-43m YNiSb(110) on I4₁/amd HfSiO₄(101)", "family": "junctions of semiconductors and insulators", "design": {"substrate": "HfSiO4", "film": "YNiSb", "fit": 1}, "method": "One abrupt interface between two stoichiometric slabs in vacuum, at 0 K, with the film strained to the substrate. Indices are on the axes of each space group's standard setting. Each crystal was relaxed beforehand in r²SCAN+rVV10 in VASP. The learned potential PET-MAD ranked its faces and endings, and with D3 chose the arrangement, and but for magnetic metals and some other magnets set the film's thinning and inner displacements and each slab's far face, which DFT holds as they are. r²SCAN+rVV10 in our DFT code (PAW, 480 eV, dipole correction) relaxed up to 6 Å on each side of the interface, and the same atoms of each slab alone, for up to three pairs of endings. The values are those of the pair with the highest work of separation less the cost of its two cuts, which is the potential's less what the bare slabs gain in DFT. Band edges are those of the unstrained bulk crystals in HSE06, plus any spin–orbit shift from r²SCAN in VASP, lined up by the atoms' potentials in each slab's middle, and followed to the interface along any field there.", "check_against_measurements": {"summary": "The valence offsets were compared with published measurements on 103 pairs, whatever face was measured, and the conduction offsets on 40, many of them derived from measured gaps. They were 0.91 and 0.93 eV off (root mean square). Half of the valence offsets were within 0.38 eV, but 19 missed by over 1 eV, and the worst by 3.9 eV. Sorted afterwards, those with a face that is said to be made neutral by a partly filled plane, or with a warning of a field, did no better than predicting no change, and those with a gap of over 6 eV were about 1.2 eV off. The work and the dipole are unchecked. About a fifth of the library was added after this comparison: most of its magnets, ordered alloys and semimetals, every crystal of over 24 atoms, and those with Pr, Nd or a noble gas.", "properties": {"valence offset": {"bar": "missed, with a mean error in a change of 0.92 eV, against a bar of 0.35 and 1.76 for predicting no change", "least_change_taken_as_resolved": "0.95 eV"}, "conduction offset": {"bar": "missed, with a mean error in a change of 0.70 eV, against a bar of 0.35 and 1.42 for predicting no change", "least_change_taken_as_resolved": "0.95 eV"}}}, "known_limit": "Our DFT code often warns that a k-mesh, which is shifted off Γ, lacks the crystal's symmetry. For 107 bulk crystals with that warning, the HSE06 gaps were within 0.1 eV of VASP's. Its effect on the slabs is untested.", "warnings": ["Nothing tests how far the two crystals would react in time, or whether this interface could be grown. Other faces, endings or oxygen contents can give very different values."], "caution": "Some of these results are doubtful; see the notes after them.", "substrate": {"formula": "HfSiO4", "space_group": "I4_1/amd", "lattice_lengths_A": [6.557, 6.557, 5.963], "face": "(101)", "cells_in_the_ending": 1, "outer_planes_before_relaxing": "Hf, O₃ at 0.4 Å, SiO at 1.1 Å, SiO at 2.2 Å", "on_the_relaxed_bare_face": "each element's outermost atom lies at a depth of 0.0 Å for O, 0.2 Å for Hf and 0.8 Å for Si", "hse06_gap_eV": 7.29, "r2scan_rvv10_gap_without_spin_orbit_coupling_eV": 6.06, "spin_orbit_coupling_included": true, "bare_ionisation_energy_eV": 7.26, "bare_electron_affinity_eV": -0.03}, "film": {"formula": "YNiSb", "space_group": "F-43m", "lattice_lengths_A": [6.312, 6.312, 6.312], "face": "(110)", "cells_in_the_ending": 1, "outer_planes_before_relaxing": "YNiSb, YNiSb at 2.2 Å", "on_the_relaxed_bare_face": "each element's outermost atom lies at a depth of 0.0 Å for Sb, 0.1 Å for Y and 0.3 Å for Ni", "note": "The lattice lengths are the unstrained crystal's, and the bare levels the strained film's.", "hse06_gap_eV": 0.4, "r2scan_rvv10_gap_without_spin_orbit_coupling_eV": 0.4, "spin_orbit_coupling_included": true, "bare_ionisation_energy_eV": 3.82, "bare_electron_affinity_eV": 3.42}, "fit": "2 cells of YNiSb(110) on 2 of HfSiO₄(101), with [001] along [010], in 58.1 Å² and 180 atoms; the film is strained by +3.9% and −0.7% in the plane and −0.5% along its normal", "values": {"valence_offset_eV": 4.51, "conduction_offset_eV": -2.38, "work_of_separation_J_per_m2": 1.56, "shortest_distance_across_A": 2.34, "interface_dipole_eV": 1.06, "alignment": "straddling (type I), with the lower conduction edge in YNiSb and the higher valence edge in YNiSb"}, "standard_errors": {}, "definitions": {"valence_offset_eV": "The film's valence edge less the substrate's.", "conduction_offset_eV": "The film's conduction edge less the substrate's.", "work_of_separation_J_per_m2": "The energy to part the interface into two relaxed slabs, with the film still strained.", "shortest_distance_across_A": "The shortest distance between an atom of the substrate and one of the film.", "interface_dipole_eV": "How far joining raises the film's levels against the substrate's, from where a common vacuum level puts them."}, "search": ["the learned potential PET-MAD, with D3's dispersion, relaxed 32 placings, and has a work of separation of 1.68 J/m² for this one", "HfSiO₄ ends, before relaxing and in one cell of its face, in Hf, O₃ at 0.4 Å, SiO at 1.1 Å, SiO at 2.2 Å", "YNiSb ends, before relaxing and in one cell of its face, in YNiSb, YNiSb at 2.2 Å"], "other_endings": [], "bonding": "shortest distance across 2.34 Å (Y–O, the film's atom first); contacts within 1.17 times their covalent radii and 0.7 Å of both atoms' shortest: Y–O 10.3 per nm² at 2.34–2.86 Å, Ni–Hf 3.4 per nm² at 2.41–2.98 Å, Sb–Hf 1.7 per nm² at 2.96 Å", "structure": {"cell_A": [[-3.9, 5.271, 0.0], [-7.125, -5.271, 0.0], [0.0, 0.0, 56.0]], "symbols": "Hf O O O O Si Si O O O O Hf Hf O O O O Si Si O O O O Hf Hf O O O O Si Si O O O O Hf Hf O O O O Si Si O O O O Hf Hf O O O O Si Si O O O O Hf Hf O O O O Si Si O O O O Hf Hf O O O O Si Si O O O O Hf Hf O O O O Si Si O O O O Hf Hf O O O O Si Si O O O O Hf Hf O O O O Si Si O O O O Hf Y Ni Sb Y Ni Sb Y Ni Sb Y Ni Sb Y Ni Sb Y Ni Sb Y Ni Sb Y Ni Sb Y Ni Sb Y Ni Sb Y Ni Sb Y Ni Sb Y Ni Sb Y Ni Sb Y Ni Sb Y Ni Sb Y Ni Sb Y Ni Sb Y Ni Sb Y Ni Sb", "substrate_atoms": 120, "positions_from_the_learned_potential_A": [[-8.14, -1.94, 6.82], [-9.51, -0.5, 6.65], [-7.16, -3.67, 6.65], [-2.64, 2.13, 7.11], [-6.58, -0.79, 7.47], [-5.23, 0.2, 7.39], [-2.56, 2.19, 8.69], [-8.35, -2.1, 8.83], [-5.11, 0.3, 9.07], [-3.82, 2.77, 9.5], [-2.38, 0.81, 9.5], [-6.82, -0.97, 9.78], [-4.12, 1.03, 10.86], [-7.16, -2.73, 11.21], [-8.61, -0.78, 11.21], [-5.86, -0.26, 11.47], [-2.65, 2.11, 11.96], [-8.47, -2.19, 11.98], [-5.72, -0.15, 13.08], [-4.41, 0.81, 13.1], [-8.34, -2.09, 13.59], [-1.51, 0.39, 13.88], [-3.97, 3.71, 13.88], [-2.96, 1.89, 14.19], [-7.33, -1.35, 15.29], [-3.27, 0.15, 15.6], [-4.71, 2.1, 15.6], [-1.96, 2.63, 15.88], [-5.88, -0.27, 16.37], [-4.58, 0.69, 16.39], [-8.94, -2.54, 17.5], [-7.64, -1.57, 17.51], [-4.44, 0.8, 18.01], [-3.12, 3.28, 18.29], [-1.68, 1.33, 18.29], [-6.19, -0.5, 18.6], [-3.43, 1.54, 19.7], [-6.5, -2.24, 20.01], [-7.94, -0.29, 20.01], [-5.18, 0.24, 20.29], [-1.98, 2.61, 20.78], [-7.8, -1.69, 20.8], [-5.04, 0.35, 21.91], [-3.74, 1.31, 21.93], [-7.67, -1.59, 22.42], [-0.86, 0.87, 22.68], [-3.31, 4.21, 22.71], [-2.29, 2.39, 22.99], [-6.65, -0.91, 24.09], [-2.63, 0.69, 24.43], [-4.07, 2.68, 24.53], [-8.23, -2.36, 24.7], [-5.26, 0.31, 25.15], [-3.92, 1.24, 25.25], [-8.14, -2.26, 26.34], [-6.89, -1.2, 26.35], [-3.79, 1.2, 26.86], [-9.54, -1.7, 26.79], [-7.88, -3.53, 27.35], [-5.69, 0.22, 27.27], [-6.52, 3.33, 6.82], [-3.99, -0.5, 6.65], [-5.54, 1.6, 6.65], [-8.15, 2.13, 7.11], [-1.06, -0.79, 7.47], [-10.75, 0.2, 7.39], [-4.17, -3.08, 8.69], [-2.84, -2.1, 8.83], [-6.72, -4.97, 9.07], [-5.44, -2.5, 9.5], [-7.89, 0.81, 9.5], [-1.31, -0.97, 9.78], [-5.74, -4.24, 10.86], [-5.55, 2.54, 11.21], [-3.1, -0.78, 11.21], [-0.35, -0.26, 11.47], [-8.17, 2.11, 11.96], [-2.96, -2.19, 11.98], [-4.11, 5.12, 13.08], [-6.03, -4.46, 13.1], [-2.82, -2.09, 13.59], [-7.02, 0.39, 13.88], [-5.58, -1.56, 13.88], [-4.58, -3.38, 14.19], [-1.82, -1.35, 15.29], [-8.78, 0.15, 15.6], [-6.33, -3.17, 15.6], [-3.57, -2.64, 15.88], [-4.27, 5.0, 16.37], [-6.19, -4.58, 16.39], [-3.43, -2.54, 17.5], [-2.13, -1.57, 17.51], [-6.05, -4.47, 18.01], [-4.74, -1.99, 18.29], [-7.19, 1.33, 18.29], [-0.68, -0.5, 18.6], [-5.04, -3.73, 19.7], [-4.88, 3.03, 20.01], [-2.43, -0.29, 20.01], [-6.8, -5.03, 20.29], [-7.49, 2.61, 20.78], [-2.29, -1.69, 20.8], [-6.66, -4.92, 21.91], [-5.35, -3.96, 21.93], [-6.07, 3.66, 22.44], [-6.34, 0.89, 22.71], [-4.9, -1.06, 22.72], [-7.8, 2.37, 23.01], [-1.2, -0.81, 24.05], [-8.09, 0.59, 24.43], [-5.57, -2.69, 24.43], [-2.94, -1.96, 24.88], [-6.84, -5.02, 25.1], [-9.39, 1.16, 25.2], [-2.94, -1.85, 26.52], [-1.68, -0.83, 26.81], [-9.26, 1.23, 26.81], [-4.23, -1.31, 27.41], [-6.58, 1.99, 27.17], [-10.73, -0.27, 27.22], [-9.39, -1.55, 49.29], [-6.59, -1.61, 49.08], [-7.47, -4.15, 49.35], [-5.63, -2.91, 47.06], [-10.32, -0.28, 47.07], [-7.6, -0.25, 47.08], [-9.36, -1.58, 44.84], [-6.61, -1.58, 44.84], [-7.41, -4.21, 44.84], [-5.63, -2.9, 42.62], [-10.34, -0.26, 42.62], [-7.58, -0.26, 42.62], [-9.36, -1.58, 40.4], [-6.61, -1.58, 40.4], [-7.41, -4.21, 40.4], [-5.63, -2.9, 38.18], [-10.34, -0.26, 38.18], [-7.58, -0.26, 38.18], [-9.36, -1.58, 35.96], [-6.61, -1.58, 35.96], [-7.41, -4.21, 35.96], [-5.61, -2.89, 33.7], [-10.36, -0.23, 33.8], [-7.57, -0.25, 33.81], [-9.31, -1.62, 31.72], [-6.51, -1.71, 31.41], [-7.45, -4.13, 31.44], [-5.57, -2.92, 28.83], [-10.36, -0.21, 29.61], [-7.67, -0.35, 29.48], [-5.83, 1.08, 49.29], [-3.03, 1.03, 49.08], [-3.91, -1.51, 49.35], [-2.06, -0.27, 47.06], [-6.76, 2.35, 47.07], [-4.03, 2.39, 47.08], [-5.8, 1.06, 44.84], [-3.04, 1.06, 44.84], [-3.85, -1.58, 44.84], [-2.07, -0.26, 42.62], [-6.78, 2.37, 42.62], [-4.02, 2.37, 42.62], [-5.8, 1.06, 40.4], [-3.04, 1.06, 40.4], [-3.85, -1.58, 40.4], [-2.07, -0.26, 38.18], [-6.78, 2.37, 38.18], [-4.02, 2.37, 38.18], [-5.8, 1.06, 35.96], [-3.04, 1.06, 35.96], [-3.85, -1.58, 35.96], [-2.09, -0.27, 33.67], [-6.77, 2.38, 33.75], [-4.03, 2.35, 33.8], [-5.78, 0.97, 31.6], [-3.01, 1.05, 31.41], [-3.84, -1.59, 31.29], [-2.39, 0.65, 28.61], [-6.67, 2.01, 29.34], [-4.29, 2.78, 29.72]], "relaxed_positions_A": [[-8.14, -1.94, 6.82], [-9.51, -0.5, 6.65], [-7.16, -3.67, 6.65], [-2.64, 2.13, 7.11], [-6.58, -0.79, 7.47], [-5.23, 0.2, 7.39], [-2.56, 2.19, 8.69], [-8.35, -2.1, 8.83], [-5.11, 0.3, 9.07], [-3.82, 2.77, 9.5], [-2.38, 0.81, 9.5], [-6.82, -0.97, 9.78], [-4.12, 1.03, 10.86], [-7.16, -2.73, 11.21], [-8.61, -0.78, 11.21], [-5.86, -0.26, 11.47], [-2.65, 2.11, 11.96], [-8.47, -2.19, 11.98], [-5.72, -0.15, 13.08], [-4.41, 0.81, 13.1], [-8.34, -2.09, 13.59], [-1.51, 0.39, 13.88], [-3.97, 3.71, 13.88], [-2.96, 1.89, 14.19], [-7.33, -1.35, 15.29], [-3.27, 0.15, 15.6], [-4.71, 2.1, 15.6], [-1.96, 2.63, 15.88], [-5.88, -0.27, 16.37], [-4.58, 0.69, 16.39], [-8.94, -2.54, 17.5], [-7.64, -1.57, 17.51], [-4.44, 0.8, 18.01], [-3.12, 3.28, 18.29], [-1.68, 1.33, 18.29], [-6.19, -0.5, 18.6], [-3.43, 1.54, 19.7], [-6.5, -2.24, 20.01], [-7.94, -0.29, 20.01], [-5.18, 0.24, 20.29], [-1.98, 2.61, 20.78], [-7.8, -1.69, 20.8], [-5.04, 0.35, 21.91], [-3.74, 1.31, 21.93], [-7.67, -1.59, 22.41], [-0.87, 0.87, 22.66], [-3.31, 4.2, 22.69], [-2.29, 2.4, 23.02], [-6.64, -0.9, 24.1], [-2.62, 0.7, 24.42], [-4.07, 2.67, 24.51], [-8.25, -2.33, 24.68], [-5.24, 0.28, 25.13], [-3.91, 1.23, 25.26], [-8.18, -2.25, 26.33], [-6.89, -1.2, 26.31], [-3.77, 1.17, 26.87], [-9.55, -1.59, 26.77], [-7.99, -3.56, 27.26], [-5.68, 0.17, 27.27], [-6.52, 3.33, 6.82], [-3.99, -0.5, 6.65], [-5.54, 1.6, 6.65], [-8.15, 2.13, 7.11], [-1.06, -0.79, 7.47], [-10.75, 0.2, 7.39], [-4.17, -3.08, 8.69], [-2.84, -2.1, 8.83], [-6.72, -4.97, 9.07], [-5.44, -2.5, 9.5], [-7.89, 0.81, 9.5], [-1.31, -0.97, 9.78], [-5.74, -4.24, 10.86], [-5.55, 2.54, 11.21], [-3.1, -0.78, 11.21], [-0.35, -0.26, 11.47], [-8.17, 2.11, 11.96], [-2.96, -2.19, 11.98], [-4.11, 5.12, 13.08], [-6.03, -4.46, 13.1], [-2.82, -2.09, 13.59], [-7.02, 0.39, 13.88], [-5.58, -1.56, 13.88], [-4.58, -3.38, 14.19], [-1.82, -1.35, 15.29], [-8.78, 0.15, 15.6], [-6.33, -3.17, 15.6], [-3.57, -2.64, 15.88], [-4.27, 5.0, 16.37], [-6.19, -4.58, 16.39], [-3.43, -2.54, 17.5], [-2.13, -1.57, 17.51], [-6.05, -4.47, 18.01], [-4.74, -1.99, 18.29], [-7.19, 1.33, 18.29], [-0.68, -0.5, 18.6], [-5.04, -3.73, 19.7], [-4.88, 3.03, 20.01], [-2.43, -0.29, 20.01], [-6.8, -5.03, 20.29], [-7.49, 2.61, 20.78], [-2.29, -1.69, 20.8], [-6.66, -4.92, 21.91], [-5.35, -3.96, 21.93], [-6.05, 3.67, 22.43], [-6.35, 0.9, 22.69], [-4.9, -1.07, 22.68], [-7.78, 2.38, 23.04], [-1.19, -0.81, 24.09], [-8.08, 0.61, 24.43], [-5.57, -2.68, 24.4], [-2.96, -1.96, 24.83], [-6.83, -5.0, 25.06], [-9.38, 1.19, 25.2], [-2.92, -1.89, 26.48], [-1.64, -0.89, 26.69], [-9.29, 1.3, 26.81], [-4.17, -1.34, 27.41], [-6.55, 1.91, 27.04], [-10.75, -0.18, 27.23], [-9.31, -1.59, 49.29], [-6.51, -1.64, 49.08], [-7.39, -4.18, 49.35], [-5.54, -2.94, 47.06], [-10.24, -0.32, 47.07], [-7.51, -0.28, 47.08], [-9.28, -1.61, 44.84], [-6.53, -1.61, 44.84], [-7.33, -4.25, 44.84], [-5.55, -2.93, 42.62], [-10.26, -0.3, 42.62], [-7.5, -0.3, 42.62], [-9.28, -1.61, 40.4], [-6.53, -1.61, 40.4], [-7.33, -4.25, 40.4], [-5.55, -2.93, 38.18], [-10.26, -0.3, 38.18], [-7.5, -0.3, 38.18], [-9.28, -1.61, 35.96], [-6.53, -1.61, 35.96], [-7.33, -4.25, 35.96], [-5.53, -2.93, 33.69], [-10.27, -0.28, 33.8], [-7.49, -0.29, 33.8], [-9.22, -1.67, 31.69], [-6.46, -1.71, 31.45], [-7.4, -4.18, 31.43], [-5.44, -2.95, 28.95], [-10.31, -0.25, 29.6], [-7.58, -0.36, 29.48], [-5.74, 1.05, 49.29], [-2.95, 0.99, 49.08], [-3.82, -1.54, 49.35], [-1.98, -0.3, 47.06], [-6.68, 2.32, 47.07], [-3.95, 2.35, 47.08], [-5.72, 1.02, 44.84], [-2.96, 1.02, 44.84], [-3.77, -1.61, 44.84], [-1.99, -0.3, 42.62], [-6.69, 2.34, 42.62], [-3.94, 2.34, 42.62], [-5.72, 1.02, 40.4], [-2.96, 1.02, 40.4], [-3.77, -1.61, 40.4], [-1.99, -0.3, 38.18], [-6.69, 2.34, 38.18], [-3.94, 2.34, 38.18], [-5.72, 1.02, 35.96], [-2.96, 1.02, 35.96], [-3.77, -1.61, 35.96], [-2.0, -0.3, 33.69], [-6.69, 2.34, 33.77], [-3.95, 2.33, 33.79], [-5.7, 0.95, 31.61], [-2.93, 1.01, 31.48], [-3.74, -1.61, 31.32], [-2.4, 0.53, 28.66], [-6.59, 2.03, 29.43], [-4.19, 2.75, 29.67]], "largest_force_eV_per_A": 0.075}, "notes_on_the_results": {"warnings": ["The joined cell has next to no gap in r²SCAN, so the offsets depend on how the states there are filled."]}, "run_times": ["structure search with the learned potential PET-MAD and D3 (180 atoms): 604 s on 16 vCPUs (AMD EPYC).", "r²SCAN+rVV10 potentials and edges of a bulk crystal in our DFT code, 2 runs (3 to 12 atoms): 7 s each on 16 vCPUs (AMD EPYC, Intel Xeon).", "HSE06 band edges of a bulk crystal in our DFT code, 2 runs (3 to 12 atoms): 7 to 29 s each on 16 vCPUs (AMD EPYC, Intel Xeon).", "r²SCAN+rVV10 relaxation of a slab in our DFT code, 3 runs (60 to 180 atoms): 109 to 1,104 s each on 16 vCPUs (AMD EPYC).", "r²SCAN+rVV10 single point of a slab in our DFT code, 3 runs (60 to 180 atoms): 118 to 453 s each on 16 vCPUs (AMD EPYC)."]}